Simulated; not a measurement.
{"formula": "Cs2LiAg3F12", "space_group": "R-3", "property": "effective masses", "method": {"name": "r²SCAN without spin–orbit coupling or phonons, as the bare bands' conductivity masses, averaged over each edge's carriers at 300 K", "program": "The DFT code and BoltzTraP2 26.3.1"}, "notes": ["A carrier's mass is the harmonic mean over directions.", "The distance to the next band is the least at one k-point, among the states within 0.1 eV of the edge.", "Coordinates of k are in the reciprocal axes of the conventional cell.", "The remaining notes are on the crystal's structure and ground state.", "In our tests on oxides and fluorides of Cu or Ag that is beyond divalent, the gap in r²SCAN was typically 45 to 65% narrower than HSE06's, which may itself be too wide."], "caution": "Some of these results are doubtful; see the notes after them.", "structure": {"cell": {"a": 7.825, "c": 16.87}, "sites": [["Cs", "6c", 0, 0, 0.3684], ["Li", "3a", 0, 0, 0], ["Ag", "9d", 0.5, 0, 0.5], ["F", "18f", 0.0278, 0.2267, 0.9318], ["F", "18f", 0.0671, 0.5872, 0.8888]], "relaxed_in": "r²SCAN", "starting_structure": "a guess, made by putting other elements into another crystal's structure, and relaxing or resizing it with learned potentials"}, "values": {"electron_mass_mₑ": 13, "electron_masses_by_direction_mₑ": {"in the ab plane": 28, "along c": 6.4}, "electron_density_of_states_mass_mₑ": 23, "effective_density_of_conduction_states_at_300_K_per_cm3": 2.8e+21, "conduction_bottom_at": "near k = (0.68, −0.4, 0.07)", "distance_to_the_next_conduction_band_eV": 0.0, "hole_mass_mₑ": 5.3, "hole_masses_by_direction_mₑ": {"in the ab plane": 3.9, "along c": 18}, "hole_density_of_states_mass_mₑ": 5.5, "effective_density_of_valence_states_at_300_K_per_cm3": 3.2e+20, "valence_top_at": "Γ", "distance_to_the_next_valence_band_eV": 0.05}, "ground_state": {"method": "r²SCAN", "program": "dft", "energy_above_hull_meV_per_atom": 0, "magnetic_order": "none"}, "notes_on_the_results": {"notes": ["The gap of these bands, 1.99 eV, is well under HSE06's with spin–orbit coupling, 3.61, so their edges may be other states than the real ones, or have other shapes."], "on_the_method": {"known_error": "We have no test on bands as narrow as its electrons' and holes', whose masses depend strongly on the functional, and whose real carriers often hop as small polarons."}}, "run_times": {"this_property": ["r²SCAN single point with band energies, 5 runs (18 atoms, 50 k-points): from 6 s (bands at 30 k-points) to 26 s (bands at 274 k-points) on 16 vCPUs, summing to 94 s.", "r²SCAN single point with band energies (18 atoms, 50 k-points, bands at 1 k-point): 5 s on 4 vCPUs (Intel Xeon).", "BoltzTraP2, band interpolation and Boltzmann transport (18 atoms, 9 bands, 496 irreducible k-points): 5 s on 4 vCPUs (AMD EPYC).", "Together these used 26 vCPU-minutes."]}}